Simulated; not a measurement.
{"series": "Pt2Si (space group I4/mmm) with any excess held in solution", "what_changes": "the composition", "about": "These values are gathered from the members' own records, and the series may have further members that aren't given here. A pair of members is compared in the methods that have both. The methods disagree on it if two put it in opposite orders, each by more than any stated margin, and it's otherwise too close to tell if one is within that margin. Signs are counted likewise. A percentage is null where the mean size is within the margin. Agreement between methods doesn't show that they're right.", "quantities": [{"quantity": "the activation energy for carrying Pt through the bulk, in the direction where it's least, in eV", "methods_and_checks": ["Plane-wave DFT, on the structures of each member's meta-GGA, which began from a learned potential's search. PBEsol and RPBE are single points. An activation energy is the slope of the net transport's Arrhenius plot at 300 °C, with dilute defects in equilibrium, and includes their formation. In a compound a tracer's can be lower. This method missed its lab check. The main method differed from the measured values of 12 energies of vacancies' formation and migration by 12% on average; 5 elements' activation energies of self-diffusion by 3% on average; 5 elements' diffusion coefficients at high temperatures by a factor of 6.9 on average (all too low); 7 tracers' activation energies in compounds by 27% on average (5 too high); and 4 tracers' diffusion coefficients in compounds by a factor of 110 on average (all too low). Those are in Al, Co, Cu, Mo, MoSi2, Ni2Si, Ni3Al, NiAl, TiAl and W, and we found no firm value for Ru, Rh or Ir. Only the compounds' tracers were outside our limits. Compounds were taken as exactly stoichiometric, though a slight excess of one element can move their energies by more than these misses."], "members": [{"member": "0.2 at.% more Si", "note": "For the Si antisite with a vacancy: The potential's search left paths untried or unsettled that might be lower.", "r²SCAN": 0.74, "PBEsol": 0.87, "RPBE": 0.63}, {"member": "stoichiometric", "note": "For the divacancy: The potential's search left paths untried or unsettled that might be lower.", "r²SCAN": 2.43, "PBEsol": 2.59, "RPBE": 2.15}, {"member": "0.2 at.% more Pt", "note": "For the divacancy: The potential's search left paths untried or unsettled that might be lower.", "r²SCAN": 2.91, "PBEsol": 2.88, "RPBE": 2.75}], "agreement": {"margin": 0.05, "all methods": {"on_each_member's_sign": {"agree": 3, "disagree": 0}, "on_each_pair's_order": {"agree": 3, "disagree": 0}}, "PBEsol against r²SCAN": {"on_each_member's_sign": {"agree": 3, "disagree": 0}, "on_each_pair's_order": {"agree": 3, "disagree": 0}, "mean_difference": 0.0867, "mean_absolute_difference_as_percent_of_the_mean_size": 5.3, "mean_absolute_difference_in_changes_between_members_as_percent_of_their_mean_size": 8.8}, "RPBE against r²SCAN": {"on_each_member's_sign": {"agree": 3, "disagree": 0}, "on_each_pair's_order": {"agree": 3, "disagree": 0}, "mean_difference": -0.183, "mean_absolute_difference_as_percent_of_the_mean_size": 9.0, "mean_absolute_difference_in_changes_between_members_as_percent_of_their_mean_size": 7.8}}}, {"quantity": "the activation energy for carrying Si through the bulk, in the direction where it's least, in eV", "methods_and_checks": ["Plane-wave DFT, on the structures of each member's meta-GGA, which began from a learned potential's search. PBEsol and RPBE are single points. An activation energy is the slope of the net transport's Arrhenius plot at 300 °C, with dilute defects in equilibrium, and includes their formation. In a compound a tracer's can be lower. This method missed its lab check. The main method differed from the measured values of 12 energies of vacancies' formation and migration by 12% on average; 5 elements' activation energies of self-diffusion by 3% on average; 5 elements' diffusion coefficients at high temperatures by a factor of 6.9 on average (all too low); 7 tracers' activation energies in compounds by 27% on average (5 too high); and 4 tracers' diffusion coefficients in compounds by a factor of 110 on average (all too low). Those are in Al, Co, Cu, Mo, MoSi2, Ni2Si, Ni3Al, NiAl, TiAl and W, and we found no firm value for Ru, Rh or Ir. Only the compounds' tracers were outside our limits. Compounds were taken as exactly stoichiometric, though a slight excess of one element can move their energies by more than these misses."], "members": [{"member": "0.2 at.% more Si", "note": "For the Si antisite with a vacancy: The potential's search left paths untried or unsettled that might be lower.", "r²SCAN": 0.74, "PBEsol": 0.87, "RPBE": 0.63}, {"member": "stoichiometric", "note": "For the divacancy: The potential's search left paths untried or unsettled that might be lower.", "r²SCAN": 3.34, "PBEsol": 3.53, "RPBE": 3.01}, {"member": "0.2 at.% more Pt", "note": "For the divacancy: The potential's search left paths untried or unsettled that might be lower.", "r²SCAN": 2.76, "PBEsol": 2.88, "RPBE": 2.5}], "agreement": {"margin": 0.05, "all methods": {"on_each_member's_sign": {"agree": 3, "disagree": 0}, "on_each_pair's_order": {"agree": 3, "disagree": 0}}, "PBEsol against r²SCAN": {"on_each_member's_sign": {"agree": 3, "disagree": 0}, "on_each_pair's_order": {"agree": 3, "disagree": 0}, "mean_difference": 0.147, "mean_absolute_difference_as_percent_of_the_mean_size": 6.4, "mean_absolute_difference_in_changes_between_members_as_percent_of_their_mean_size": 2.7}, "RPBE against r²SCAN": {"on_each_member's_sign": {"agree": 3, "disagree": 0}, "on_each_pair's_order": {"agree": 3, "disagree": 0}, "mean_difference": -0.233, "mean_absolute_difference_as_percent_of_the_mean_size": 10.2, "mean_absolute_difference_in_changes_between_members_as_percent_of_their_mean_size": 8.5}}}, {"quantity": "the activation energy for carrying whole formula units through the bulk, in the direction where it's least, in eV", "methods_and_checks": ["Plane-wave DFT, on the structures of each member's meta-GGA, which began from a learned potential's search. PBEsol and RPBE are single points. An activation energy is the slope of the net transport's Arrhenius plot at 300 °C, with dilute defects in equilibrium, and includes their formation. In a compound a tracer's can be lower. This method missed its lab check. The main method differed from the measured values of 12 energies of vacancies' formation and migration by 12% on average; 5 elements' activation energies of self-diffusion by 3% on average; 5 elements' diffusion coefficients at high temperatures by a factor of 6.9 on average (all too low); 7 tracers' activation energies in compounds by 27% on average (5 too high); and 4 tracers' diffusion coefficients in compounds by a factor of 110 on average (all too low). Those are in Al, Co, Cu, Mo, MoSi2, Ni2Si, Ni3Al, NiAl, TiAl and W, and we found no firm value for Ru, Rh or Ir. Only the compounds' tracers were outside our limits. Compounds were taken as exactly stoichiometric, though a slight excess of one element can move their energies by more than these misses."], "members": [{"member": "0.2 at.% more Si", "note": "For the Si antisite with a vacancy: The potential's search left paths untried or unsettled that might be lower.", "r²SCAN": 1.52, "PBEsol": 1.68, "RPBE": 1.32}, {"member": "stoichiometric", "note": "For the divacancy: The potential's search left paths untried or unsettled that might be lower.", "r²SCAN": 3.34, "PBEsol": 3.53, "RPBE": 3.01}, {"member": "0.2 at.% more Pt", "note": "For the divacancy: The potential's search left paths untried or unsettled that might be lower.", "r²SCAN": 2.9, "PBEsol": 2.88, "RPBE": 2.52}], "agreement": {"margin": 0.05, "all methods": {"on_each_member's_sign": {"agree": 3, "disagree": 0}, "on_each_pair's_order": {"agree": 3, "disagree": 0}}, "PBEsol against r²SCAN": {"on_each_member's_sign": {"agree": 3, "disagree": 0}, "on_each_pair's_order": {"agree": 3, "disagree": 0}, "mean_difference": 0.11, "mean_absolute_difference_as_percent_of_the_mean_size": 4.8, "mean_absolute_difference_in_changes_between_members_as_percent_of_their_mean_size": 11.5}, "RPBE against r²SCAN": {"on_each_member's_sign": {"agree": 3, "disagree": 0}, "on_each_pair's_order": {"agree": 3, "disagree": 0}, "mean_difference": -0.303, "mean_absolute_difference_as_percent_of_the_mean_size": 11.7, "mean_absolute_difference_in_changes_between_members_as_percent_of_their_mean_size": 9.9}}}]}